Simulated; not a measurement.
{"formula": "B4TeO8", "space_group": "C2/c", "property": "lattice thermal conductivity", "of": {"temperature_K": 300}, "method": {"name": "the phonons' Boltzmann equation with three-phonon, four-phonon and isotope scattering, and wave-like tunnelling between branches, on forces from r²SCAN", "program": "The DFT code, phono3py 4.13 and FourPhonon 1.3, with our own scripts for the force constants", "known_error": "In our test of r²SCAN near 300 K on 44 crystals that are bonded in three dimensions, it lay typically 13% above single crystals' measured values and 50% above polycrystals', and one in ten was off by a factor of 2."}, "notes": ["The crystal is taken as perfectly ordered, and any mixing of its elements on one kind of site, as in a solid solution, would usually lower the conductivity, and greatly if their masses differ widely.", "The conductivity is a mean over directions, for the perfect lattice as it is at 0 K, whether or not that survives to this temperature.", "The force constants were fitted to the forces in 70 randomly displaced supercells, with Born charges found by perturbation theory with r²SCAN.", "The strongest bonds set the cubic forces' share, which says little of a loosely held atom.", "The carriers' medians are weighted by the heat that each mode carries, and that of the free path needn't be the product of the other two. These medians follow whichever modes still carry the heat, so more scattering can raise them.", "Branches are counted from the lowest at each wavevector.", "The phonons' mesh has 210 wavevectors, and a listed mode's share of the heat is that of all its equivalent wavevectors together. The modes nearest Γ also stand for the longer waves that the mesh misses, so their shares, and those of the lowest frequencies, depend on the mesh.", "Tunnelling between branches is in the conductivity, and is left out of the shares of the heat and of the medians.", "An element's sites are numbered in the order in which the structure lists them.", "Wavevectors q are in the reciprocal axes of the conventional cell.", "The values leave out spin–orbit coupling.", "The remaining notes are on the crystal's structure and ground state.", "The gap in r²SCAN is typically 20 to 30% too narrow, by our tests."], "values": {"conductivity_W_per_m_K": 9.7, "conductivity_by_axis_W_per_m_K": {"a": 9.2, "b": 9.1, "c": 10}, "principal_conductivities_W_per_m_K": [9.1, 9.1, 11], "isotopically_pure_conductivity_W_per_m_K": 9.9, "conductivity_in_100_nm_grains_W_per_m_K": 6.3, "conductivity_by_axis_within_one_100_nm_grain_W_per_m_K": {"a": 5.3, "b": 6.7, "c": 6.9}, "frequency_below_which_heat_is_carried_in_100_nm_grains_cm-1": {"50%": 176, "90%": 433}, "percent_of_heat_by_the_lowest_three_branches_in_100_nm_grains": 35, "lattice_thermal_diffusivity_mm2_per_s": 3.9, "isochoric_heat_capacity_MJ_per_m3_K": 2.49, "heat_carriers": {"median_free_path_nm": 29, "median_speed_km_per_s": 3.8, "median_lifetime_ps": 9.3, "percent_of_heat_capacity_that_carries_half_the_heat": 0.81}, "frequency_below_which_heat_is_carried_cm-1": {"50%": 90, "90%": 354}, "percent_of_heat_by_frequency_cm-1": {"0 to 50": 19, "50 to 100": 36, "100 to 150": 10, "150 to 200": 4, "200 to 250": 7, "250 to 300": 7, "300 to 350": 7, "350 to 400": 2, "400 to 450": 2, "450 to 500": 2, "over 500": 4}, "percent_of_heat_by_branch": {"1": 20, "2": 20, "3": 16, "4": 4, "5": 3, "6": 3, "7 to 78": 35}, "modes_that_carry_the_most_heat": [{"branch": 3, "at": "q = (1/3, 0, 0)", "equivalent_wavevectors": 2, "frequency_cm-1": 68, "speed_km_per_s": 8.2, "lifetime_ps": 28, "percent_of_heat": 4.7}, {"branch": 1, "at": "q = (1/3, 0, 0)", "equivalent_wavevectors": 2, "frequency_cm-1": 36, "speed_km_per_s": 4.5, "lifetime_ps": 84, "percent_of_heat": 4.5}, {"branch": 2, "at": "q = (0, 1/7, 0)", "equivalent_wavevectors": 2, "frequency_cm-1": 51, "speed_km_per_s": 4.4, "lifetime_ps": 52, "percent_of_heat": 4.4}, {"branch": 1, "at": "q = (0, 0, 1/5)", "equivalent_wavevectors": 2, "frequency_cm-1": 44, "speed_km_per_s": 4.5, "lifetime_ps": 65, "percent_of_heat": 4.1}, {"branch": 1, "at": "q = (1/3, 0, −1/5)", "equivalent_wavevectors": 2, "frequency_cm-1": 41, "speed_km_per_s": 3.9, "lifetime_ps": 71, "percent_of_heat": 3.4}, {"branch": 3, "at": "q = (0, 0, 1/5)", "equivalent_wavevectors": 2, "frequency_cm-1": 69, "speed_km_per_s": 6.4, "lifetime_ps": 26, "percent_of_heat": 3.4}, {"branch": 3, "at": "q = (0, 1/7, 0)", "equivalent_wavevectors": 2, "frequency_cm-1": 90, "speed_km_per_s": 5.8, "lifetime_ps": 20, "percent_of_heat": 3.0}, {"branch": 2, "at": "q = (0, 1/7, 1/5)", "equivalent_wavevectors": 4, "frequency_cm-1": 75, "speed_km_per_s": 4.3, "lifetime_ps": 25, "percent_of_heat": 2.8}], "heat_capacity_weighted_anharmonic_linewidth_percent_of_frequency": 1.0, "cubic_forces_at_classical_thermal_displacements_percent_of_harmonic": 10, "four_phonon_percent_of_heat_carrying_phonons_scattering": 5, "tunnelling_percent_of_conductivity": 5}, "structure": {"cell": {"a": 15.735, "b": 4.236, "c": 7.444, "beta": 114.77}, "sites": [["B", "8f", 0.1409, 0.1788, 0.492], ["B", "8f", 0.1958, 0.3037, 0.1996], ["Te", "4e", 0, 0.5466, 0.25], ["O", "8f", 0.0487, 0.2698, 0.4795], ["O", "8f", 0.1315, 0.3076, 0.2986], ["O", "8f", 0.1583, 0.1475, 0.0151], ["O", "8f", 0.2158, 0.3544, 0.6646]], "relaxed_in": "r²SCAN", "starting_structure": "a guess, made by putting other elements into another crystal's structure, and relaxing or resizing it with learned potentials"}, "ground_state": {"method": "r²SCAN", "program": "dft", "energy_above_hull_meV_per_atom": 11, "magnetic_order": "none"}, "notes_on_the_results": {"notes": ["The direction of the lowest principal value lies along b.", "The conductivity would be 6% higher without four-phonon scattering, and unchanged in the relaxation-time approximation.", "Our own correction for the longest sound waves, which phono3py's mesh samples poorly, gives 16% of the conductivity.", "The grains' walls are taken to scatter every phonon. The conductivity in grains includes 0.45 W/(m K) of tunnelling, which was calculated again with the walls' scattering added to the modes' widths. The values by axis within one grain include tunnelling.", "Tunnelling isn't calculated again for the mean values without four-phonon scattering and with one isotope of each element, but is held at 0.45 W/(m K).", "By the fitted force constants, the lowest optical mode at Γ is 88 cm⁻¹, with 52% of its kinetic energy on Te, 36% on O (12% on O1 and 11% on O3) and 11% on B; and the lowest mode of the waves that double the cell, at q = (1/2, 1/2, 0), is 66 cm⁻¹, moving the atoms mostly along c, with 95% of its kinetic energy on Te. A mode can be low because its atoms are heavy, so these shares needn't show which atom is held most loosely.", "A separate calculation of its harmonic spectrum, by frozen waves, found no imaginary mode at its own wavevectors."]}, "run_times": {"this_property": ["Drawing of randomly displaced supercells: 4 s on 4 vCPUs (AMD EPYC).", "r²SCAN single point, 74 runs: from 5 s (78 atoms, 2×2×2 k-mesh) to 22 s (130 atoms, 2×2×2 k-mesh) on 16 vCPUs (AMD EPYC), summing to 12 min.", "r²SCAN DFPT permittivity and Born charges with their ground state (26 atoms, 48 k-points, further k-points of its own for the field's response): 14 s on 16 vCPUs (AMD EPYC).", "phono3py and FourPhonon, phonon Boltzmann transport with three-phonon scattering and randomly sampled four-phonon processes, after a fit of force constants to given forces (26 atoms, 210 three-phonon q-points): 7.3 min on 16 vCPUs (AMD EPYC).", "Together these used 5.3 vCPU-hours."]}}